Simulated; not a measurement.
{"material": "F-43m InSb(111)A on I4₁/amd NbBO₄(110)", "family": "junctions of semiconductors and insulators", "design": {"substrate": "NbBO4", "film": "InSb", "fit": 1}, "method": "One abrupt interface between two stoichiometric slabs in vacuum, at 0 K, with the film strained to the substrate. Indices are on the axes of each space group's standard setting. Each crystal was relaxed beforehand in r²SCAN+rVV10 in VASP. The learned potential PET-MAD ranked its faces and endings, and with D3 chose the arrangement, and but for magnetic metals and some other magnets set the film's thinning and inner displacements and each slab's far face, which DFT holds as they are. r²SCAN+rVV10 in our DFT code (PAW, 480 eV, dipole correction) relaxed up to 6 Å on each side of the interface, and the same atoms of each slab alone, for up to three pairs of endings. The values are those of the pair with the highest work of separation less the cost of its two cuts, which is the potential's less what the bare slabs gain in DFT. Band edges are those of the unstrained bulk crystals in HSE06, plus any spin–orbit shift from r²SCAN in VASP, lined up by the atoms' potentials in each slab's middle, and followed to the interface along any field there.", "check_against_measurements": {"summary": "The valence offsets were compared with published measurements on 103 pairs, whatever face was measured, and the conduction offsets on 40, many of them derived from measured gaps. They were 0.91 and 0.93 eV off (root mean square). Half of the valence offsets were within 0.38 eV, but 19 missed by over 1 eV, and the worst by 3.9 eV. Sorted afterwards, those with a face that is said to be made neutral by a partly filled plane, or with a warning of a field, did no better than predicting no change, and those with a gap of over 6 eV were about 1.2 eV off. The work and the dipole are unchecked. About a fifth of the library was added after this comparison: most of its magnets, ordered alloys and semimetals, every crystal of over 24 atoms, and those with Pr, Nd or a noble gas.", "properties": {"valence offset": {"bar": "missed, with a mean error in a change of 0.92 eV, against a bar of 0.35 and 1.76 for predicting no change", "least_change_taken_as_resolved": "0.95 eV"}, "conduction offset": {"bar": "missed, with a mean error in a change of 0.70 eV, against a bar of 0.35 and 1.42 for predicting no change", "least_change_taken_as_resolved": "0.95 eV"}}}, "known_limit": "Our DFT code often warns that a k-mesh, which is shifted off Γ, lacks the crystal's symmetry. For 107 bulk crystals with that warning, the HSE06 gaps were within 0.1 eV of VASP's. Its effect on the slabs is untested.", "warnings": ["Nothing tests how far the two crystals would react in time, or whether this interface could be grown. Other faces, endings or oxygen contents can give very different values."], "caution": "Some of these results are doubtful; see the notes after them.", "substrate": {"formula": "NbBO4", "space_group": "I4_1/amd", "lattice_lengths_A": [6.216, 6.216, 5.482], "face": "(110)", "cells_in_the_ending": 1, "outer_planes_before_relaxing": "O₂, NbB at 0.8 Å, O₂ at 1.6 Å, O₂ at 2.2 Å", "on_the_relaxed_bare_face": "each element's outermost atom lies at a depth of 0.0 Å for O, 0.7 Å for B and 1.3 Å for Nb", "hse06_gap_eV": 4.3, "r2scan_rvv10_gap_without_spin_orbit_coupling_eV": 3.18, "spin_orbit_coupling_included": true, "bare_ionisation_energy_eV": 9.09, "bare_electron_affinity_eV": 4.78}, "film": {"formula": "InSb", "space_group": "F-43m", "lattice_lengths_A": [6.528, 6.528, 6.528], "face": "(111)A", "cells_in_the_ending": 4, "outer_planes_before_relaxing": "In₃, Sb₄ at 0.9 Å", "on_the_relaxed_bare_face": "each element's outermost atom lies at a depth of 0.0 Å for Sb and 0.0 Å for In", "note": "The lattice lengths are the unstrained crystal's, and the bare levels the strained film's.", "hse06_gap_eV": 0.09, "r2scan_rvv10_gap_without_spin_orbit_coupling_eV": 0.09, "spin_orbit_coupling_included": true, "bare_ionisation_energy_eV": 4.07, "bare_electron_affinity_eV": 3.98}, "fit": "4 cells of InSb(111)A on 3 of NbBO₄(110), with [1-10] along [1-10], in 72.3 Å² and 192 atoms; the film is strained by +2.9% and −4.8% in the plane and +0.7% along its normal", "values": {"valence_offset_eV": 4.08, "conduction_offset_eV": -0.13, "work_of_separation_J_per_m2": 0.4, "shortest_distance_across_A": 2.41, "interface_dipole_eV": -0.93, "alignment": "between types I and II, as the two conduction edges are nearly level"}, "standard_errors": {"work_of_separation_J_per_m2": 0.05, "valence_offset_eV": 0.41, "conduction_offset_eV": 0.41, "interface_dipole_eV": 0.27, "shortest_distance_across_A": 0.18}, "definitions": {"valence_offset_eV": "The film's valence edge less the substrate's.", "conduction_offset_eV": "The film's conduction edge less the substrate's.", "work_of_separation_J_per_m2": "The energy to part the interface into two relaxed slabs, with the film still strained.", "shortest_distance_across_A": "The shortest distance between an atom of the substrate and one of the film.", "interface_dipole_eV": "How far joining raises the film's levels against the substrate's, from where a common vacuum level puts them.", "standard_errors": "Rough allowances for tied endings, a field in a slab, charge in r²SCAN's bands or a semimetal's gap on the k-mesh. They aren't statistical, and leave out the method's own error."}, "search": ["the learned potential PET-MAD, with D3's dispersion, relaxed 32 placings of 2 pairs of endings, and has a work of separation of 0.42 J/m² for this one", "NbBO₄ ends, before relaxing and in one cell of its face, in O₂, NbB at 0.8 Å, O₂ at 1.6 Å, O₂ at 2.2 Å", "InSb(111)A is made neutral by a partly filled outer plane, and ends, before relaxing and in 4 cells of its face, in In₃, Sb₄ at 0.9 Å"], "other_endings": ["in the same DFT with InSb ending in Sb, In₄ at 2.8 Å, which ranks 0.09 J/m² behind: valence offset +3.36 eV, conduction offset −0.85 eV, dipole −1.30 eV and work of separation 0.49 J/m², with a bare ionisation energy of 4.42 eV for InSb and Sb–O nearest across (its joined cell's furthest atom, of Sb, moved 1.76 Å; less sure, for a field in a slab, next to no gap in the joined cell, a rearranged joined cell and a rearranged bare slab)", "another pair of endings ties with the first, in this ranking or in the potential's alone, so its values could have come first"], "bonding": "shortest distance across 2.41 Å (In–O, the film's atom first); contacts within 1.17 times their covalent radii and 0.7 Å of both atoms' shortest: In–O 1.4 per nm² at 2.41 Å", "structure": {"cell_A": [[-7.459, 4.652, 0.0], [-0.622, -9.304, 0.0], [0.0, 0.0, 53.76]], "symbols": "O O Nb B O O O O Nb B O O O O Nb B O O O O Nb B O O O O Nb B O O O O Nb B O O O O Nb B O O O O Nb B O O O O Nb B O O O O Nb B O O O O Nb B O O O O Nb B O O O O Nb B O O O O Nb B O O O O Nb B O O O O Nb B O O O O Nb B O O O O Nb B O O O O Nb B O O O O Nb B O O O O Nb B O O O O Nb B O O O O Nb B O O O O Nb B O O In Sb Sb Sb Sb In In In In Sb Sb Sb Sb In In In In Sb Sb Sb Sb In In In In Sb Sb Sb Sb In In In In Sb Sb Sb Sb In In In In Sb Sb Sb Sb In In In", "substrate_atoms": 144, "positions_from_the_learned_potential_A": [[-6.46, 1.04, 6.72], [-3.88, -1.05, 6.71], [-2.59, 0.0, 7.69], [-6.32, 2.32, 7.46], [-7.56, 2.06, 8.33], [-2.82, -2.05, 8.34], [-1.71, -4.28, 9.04], [-1.19, -0.37, 9.05], [-1.45, -2.32, 9.8], [-0.62, -9.3, 9.84], [-3.05, -3.43, 10.61], [-7.3, 3.43, 10.6], [-2.43, -1.23, 11.22], [-0.47, -3.43, 11.22], [-6.32, 2.33, 12.0], [-2.59, -0.0, 12.0], [-3.76, -0.4, 12.79], [-6.6, 0.4, 12.79], [-0.28, -1.93, 13.42], [-2.62, -2.72, 13.42], [-0.0, -0.0, 14.2], [-1.45, -2.33, 14.2], [-1.61, -1.1, 14.99], [-1.29, -3.55, 14.99], [-6.16, 1.1, 15.61], [-4.2, -1.1, 15.61], [-2.59, -0.0, 16.4], [-6.32, 2.33, 16.4], [-7.49, 1.93, 17.19], [-2.87, -1.93, 17.19], [-1.73, -4.25, 17.81], [-1.17, -0.4, 17.81], [-1.45, -2.33, 18.6], [-0.0, -0.0, 18.6], [-3.05, -3.42, 19.41], [-7.3, 3.43, 19.4], [-2.44, -1.23, 20.05], [-0.45, -3.44, 19.99], [-6.31, 2.32, 20.78], [-2.6, 0.0, 20.8], [-3.8, -0.36, 21.61], [-6.59, 0.38, 21.58], [-0.25, -2.02, 22.21], [-2.7, -2.59, 22.35], [-2.88, -4.64, 22.9], [-1.4, -2.38, 23.11], [-1.2, -1.15, 24.0], [-1.43, -3.67, 23.79], [-1.9, -8.26, 6.72], [-6.16, 3.6, 6.71], [-5.49, -4.65, 7.69], [-1.76, -6.98, 7.46], [-3.0, -7.24, 8.33], [-5.09, 2.6, 8.34], [-3.99, 0.37, 9.04], [-4.1, -5.02, 9.05], [-4.35, -6.98, 9.8], [-2.9, -4.65, 9.84], [-5.33, 1.22, 10.61], [-2.75, -5.87, 10.6], [-5.33, -5.88, 11.22], [-2.75, 1.23, 11.22], [-1.76, -6.98, 12.0], [-5.49, -4.65, 12.0], [-6.66, -5.05, 12.79], [-1.42, 0.4, 12.79], [-3.18, -6.58, 13.42], [-4.9, 1.93, 13.42], [-2.9, -4.65, 14.2], [-3.73, 2.33, 14.2], [-4.51, -5.75, 14.99], [-3.57, 1.1, 14.99], [-1.6, -8.21, 15.61], [-6.48, 3.55, 15.61], [-5.49, -4.65, 16.4], [-1.76, -6.98, 16.4], [-2.94, -7.38, 17.19], [-5.15, 2.72, 17.19], [-4.01, 0.4, 17.81], [-4.07, -5.05, 17.81], [-3.73, 2.33, 18.6], [-2.9, -4.65, 18.6], [-5.33, 1.22, 19.4], [-2.74, -5.88, 19.39], [-5.32, -5.87, 20.02], [-2.75, 1.21, 20.03], [-1.77, -6.98, 20.78], [-5.48, -4.64, 20.78], [-6.67, -5.03, 21.57], [-1.44, 0.37, 21.63], [-3.14, -6.67, 22.26], [-4.96, 2.03, 22.31], [-5.21, -0.0, 22.94], [-4.35, -6.94, 23.12], [-4.21, -5.66, 23.88], [-3.82, 1.12, 23.94], [-4.18, -3.61, 6.72], [-1.6, -5.7, 6.71], [-0.31, -4.65, 7.69], [-4.04, -2.33, 7.46], [-5.28, -2.59, 8.33], [-0.54, -6.7, 8.34], [-6.89, -4.28, 9.04], [-6.37, -0.37, 9.05], [-6.63, -2.32, 9.8], [-5.18, 0.0, 9.84], [-0.77, -8.08, 10.61], [-5.02, -1.22, 10.6], [-7.61, -1.23, 11.22], [-5.65, -3.43, 11.22], [-4.04, -2.33, 12.0], [-0.31, -4.65, 12.0], [-1.48, -5.05, 12.79], [-4.32, -4.25, 12.79], [-5.46, -1.93, 13.42], [-7.8, -2.72, 13.42], [-5.18, -0.0, 14.2], [-6.63, -2.33, 14.2], [-6.79, -1.1, 14.99], [-6.47, -3.55, 14.99], [-3.88, -3.55, 15.61], [-1.92, -5.75, 15.61], [-0.31, -4.65, 16.4], [-4.04, -2.33, 16.4], [-5.21, -2.72, 17.19], [-0.59, -6.58, 17.19], [-6.91, -4.25, 17.81], [-6.35, -0.4, 17.81], [-6.63, -2.33, 18.6], [-5.18, -0.0, 18.6], [-0.78, -8.09, 19.41], [-5.02, -1.22, 19.41], [-7.61, -1.23, 20.01], [-5.64, -3.42, 20.03], [-4.04, -2.31, 20.81], [-7.77, -0.01, 20.76], [-1.51, -5.03, 21.53], [-4.3, -4.25, 21.58], [-5.42, -2.01, 22.33], [-7.86, -2.63, 22.24], [-8.05, -4.64, 22.9], [-6.68, -2.33, 23.11], [-6.7, -1.06, 23.87], [-6.76, -3.6, 23.87], [-5.04, -0.85, 47.05], [-3.91, -3.15, 45.58], [-7.61, -0.86, 45.58], [-7.32, 3.8, 45.86], [-3.65, 1.37, 45.65], [-2.35, -0.94, 44.6], [-6.31, 1.52, 44.6], [-6.6, -3.35, 44.62], [-2.85, -5.62, 44.7], [-2.54, -0.99, 41.79], [-6.27, 1.34, 41.79], [-6.58, -3.31, 41.79], [-2.85, -5.64, 41.79], [-1.75, -8.02, 40.82], [-5.48, -5.69, 40.82], [-5.17, -1.04, 40.82], [-1.44, -3.37, 40.82], [-1.71, -7.96, 38.0], [-5.44, -5.64, 38.0], [-5.13, -0.99, 38.0], [-1.4, -3.31, 38.0], [-7.76, -1.04, 37.02], [-4.03, -3.37, 37.02], [-3.72, 1.28, 37.02], [-7.45, 3.61, 37.02], [-7.72, -0.99, 34.2], [-3.99, -3.31, 34.2], [-3.68, 1.34, 34.2], [-7.41, 3.67, 34.2], [-6.31, 1.28, 33.23], [-2.58, -1.04, 33.23], [-2.89, -5.69, 33.23], [-6.62, -3.37, 33.23], [-6.36, 1.17, 30.42], [-2.51, -1.06, 30.44], [-3.04, -5.76, 30.44], [-6.58, -3.39, 30.43], [-5.68, -5.84, 29.34], [-1.76, -8.05, 29.47], [-1.55, -3.54, 29.48], [-5.12, -1.16, 29.38], [-5.72, -5.56, 26.54], [-1.74, -8.02, 26.66], [-2.07, -3.66, 26.73], [-4.76, -1.45, 26.59], [-7.5, -1.0, 26.07], [-0.43, -1.45, 26.24], [-3.9, 1.24, 26.22]], "relaxed_positions_A": [[-6.46, 1.04, 6.72], [-3.88, -1.05, 6.71], [-2.59, 0.0, 7.69], [-6.32, 2.32, 7.46], [-7.56, 2.06, 8.33], [-2.82, -2.05, 8.34], [-1.71, -4.28, 9.04], [-1.19, -0.37, 9.05], [-1.45, -2.32, 9.8], [-0.62, -9.3, 9.84], [-3.05, -3.43, 10.61], [-7.3, 3.43, 10.6], [-2.43, -1.23, 11.22], [-0.47, -3.43, 11.22], [-6.32, 2.33, 12.0], [-2.59, 0.0, 12.0], [-3.76, -0.4, 12.79], [-6.6, 0.4, 12.79], [-0.28, -1.93, 13.42], [-2.62, -2.72, 13.42], [0.0, 0.0, 14.2], [-1.45, -2.33, 14.2], [-1.61, -1.1, 14.99], [-1.29, -3.55, 14.99], [-6.16, 1.1, 15.61], [-4.2, -1.1, 15.61], [-2.59, 0.0, 16.4], [-6.32, 2.33, 16.4], [-7.49, 1.93, 17.19], [-2.87, -1.93, 17.19], [-1.73, -4.25, 17.81], [-1.17, -0.4, 17.81], [-1.45, -2.33, 18.6], [0.0, 0.0, 18.6], [-3.05, -3.43, 19.4], [-7.3, 3.43, 19.39], [-2.43, -1.23, 20.04], [-0.46, -3.43, 20.0], [-6.32, 2.33, 20.79], [-2.59, 0.0, 20.8], [-3.79, -0.37, 21.59], [-6.58, 0.39, 21.57], [-0.24, -2.01, 22.23], [-2.69, -2.6, 22.33], [-2.88, -4.65, 22.91], [-1.4, -2.36, 23.12], [-1.24, -1.12, 23.97], [-1.45, -3.66, 23.8], [-1.9, -8.26, 6.72], [-6.16, 3.6, 6.71], [-5.49, -4.65, 7.69], [-1.76, -6.98, 7.46], [-3.0, -7.24, 8.33], [-5.09, 2.6, 8.34], [-3.99, 0.37, 9.04], [-4.1, -5.02, 9.05], [-4.35, -6.98, 9.8], [-2.9, -4.65, 9.84], [-5.33, 1.22, 10.61], [-2.75, -5.87, 10.6], [-5.33, -5.88, 11.22], [-2.75, 1.23, 11.22], [-1.76, -6.98, 12.0], [-5.49, -4.65, 12.0], [-6.66, -5.05, 12.79], [-1.42, 0.4, 12.79], [-3.18, -6.58, 13.42], [-4.9, 1.93, 13.42], [-2.9, -4.65, 14.2], [-3.73, 2.33, 14.2], [-4.51, -5.75, 14.99], [-3.57, 1.1, 14.99], [-1.6, -8.21, 15.61], [-6.48, 3.55, 15.61], [-5.49, -4.65, 16.4], [-1.76, -6.98, 16.4], [-2.94, -7.38, 17.19], [-5.15, 2.72, 17.19], [-4.01, 0.4, 17.81], [-4.07, -5.05, 17.81], [-3.73, 2.33, 18.6], [-2.9, -4.65, 18.6], [-5.33, 1.23, 19.39], [-2.75, -5.88, 19.38], [-5.32, -5.87, 20.02], [-2.74, 1.22, 20.02], [-1.77, -6.98, 20.79], [-5.48, -4.64, 20.78], [-6.67, -5.03, 21.57], [-1.42, 0.38, 21.61], [-3.13, -6.68, 22.27], [-4.96, 2.03, 22.3], [-5.21, -0.0, 22.93], [-4.35, -6.95, 23.13], [-4.21, -5.67, 23.88], [-3.84, 1.08, 23.93], [-4.18, -3.61, 6.72], [-1.6, -5.7, 6.71], [-0.31, -4.65, 7.69], [-4.04, -2.33, 7.46], [-5.28, -2.59, 8.33], [-0.54, -6.7, 8.34], [-6.89, -4.28, 9.04], [-6.37, -0.37, 9.05], [-6.63, -2.32, 9.8], [-5.18, 0.0, 9.84], [-0.77, -8.08, 10.61], [-5.02, -1.22, 10.6], [-7.61, -1.23, 11.22], [-5.65, -3.43, 11.22], [-4.04, -2.33, 12.0], [-0.31, -4.65, 12.0], [-1.48, -5.05, 12.79], [-4.32, -4.25, 12.79], [-5.46, -1.93, 13.42], [-7.8, -2.72, 13.42], [-5.18, 0.0, 14.2], [-6.63, -2.33, 14.2], [-6.79, -1.1, 14.99], [-6.47, -3.55, 14.99], [-3.88, -3.55, 15.61], [-1.92, -5.75, 15.61], [-0.31, -4.65, 16.4], [-4.04, -2.33, 16.4], [-5.21, -2.72, 17.19], [-0.59, -6.58, 17.19], [-6.91, -4.25, 17.81], [-6.35, -0.4, 17.81], [-6.63, -2.33, 18.6], [-5.18, 0.0, 18.6], [-0.78, -8.08, 19.4], [-5.02, -1.22, 19.39], [-7.61, -1.23, 20.01], [-5.64, -3.42, 20.02], [-4.04, -2.32, 20.81], [-7.77, -0.0, 20.76], [-1.51, -5.04, 21.54], [-4.3, -4.25, 21.58], [-5.42, -2.0, 22.29], [-7.87, -2.62, 22.27], [-8.05, -4.64, 22.92], [-6.65, -2.32, 23.11], [-6.61, -1.03, 23.86], [-6.72, -3.6, 23.85], [-5.13, -0.87, 47.12], [-4.0, -3.17, 45.64], [-7.69, -0.88, 45.64], [-7.41, 3.78, 45.93], [-3.74, 1.35, 45.71], [-2.44, -0.97, 44.66], [-6.39, 1.5, 44.67], [-6.69, -3.38, 44.69], [-2.93, -5.65, 44.77], [-2.63, -1.01, 41.86], [-6.36, 1.32, 41.86], [-6.67, -3.33, 41.86], [-2.94, -5.66, 41.86], [-1.83, -8.04, 40.89], [-5.56, -5.72, 40.89], [-5.25, -1.06, 40.89], [-1.52, -3.39, 40.89], [-1.8, -7.99, 38.06], [-5.53, -5.66, 38.06], [-5.22, -1.01, 38.06], [-1.49, -3.33, 38.06], [-7.84, -1.06, 37.09], [-4.11, -3.39, 37.09], [-3.8, 1.26, 37.09], [-7.53, 3.59, 37.09], [-7.81, -1.01, 34.27], [-4.08, -3.33, 34.27], [-3.77, 1.32, 34.27], [-7.5, 3.64, 34.27], [-6.39, 1.26, 33.3], [-2.66, -1.06, 33.3], [-2.97, -5.72, 33.3], [-6.7, -3.39, 33.3], [-6.42, 1.12, 30.47], [-2.53, -1.06, 30.5], [-3.13, -5.77, 30.5], [-6.63, -3.4, 30.48], [-5.77, -5.86, 29.4], [-1.81, -8.03, 29.51], [-1.63, -3.55, 29.55], [-5.13, -1.18, 29.45], [-5.78, -5.62, 26.58], [-1.81, -7.99, 26.65], [-2.18, -3.62, 26.79], [-4.82, -1.6, 26.64], [-7.57, -0.91, 26.41], [-0.49, -1.42, 26.36], [-4.0, 1.15, 26.34]], "largest_force_eV_per_A": 0.057}, "notes_on_the_results": {"warnings": ["InSb's bare levels, and so the dipole, are those of its partly filled plane, and may be far from a real surface's. So may the line-up, where the crystals hardly bond.", "r²SCAN inverts InSb's bands, at least with spin–orbit coupling, so its shifts are those of its p and s levels at Γ, which were told apart once beforehand. Its edges are less sure for that.", "In r²SCAN's narrower gaps the two crystals' bands overlap, so charge that passes between them may make the offsets too small."]}, "run_times": ["structure search with the learned potential PET-MAD and D3 (192 atoms): 639 s on 16 vCPUs (AMD EPYC).", "r²SCAN+rVV10 potentials and edges of a bulk crystal in our DFT code, 2 runs (2 to 12 atoms): 5 to 6 s each on 16 vCPUs (AMD EPYC).", "HSE06 band edges of a bulk crystal in our DFT code, 2 runs (2 to 12 atoms): 6 to 11 s each on 16 vCPUs (AMD EPYC).", "r²SCAN+rVV10 relaxation of a slab in our DFT code, 5 runs (48 to 192 atoms): 91 to 2,354 s each on 16 vCPUs (Intel Xeon).", "r²SCAN+rVV10 single point of a slab in our DFT code, 5 runs (48 to 192 atoms): 85 to 823 s each on 16 vCPUs (Intel Xeon)."]}